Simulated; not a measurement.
{"series": "Paramagnetic pairs with Ge on a site of Si in α-quartz SiO₂, at the charge +2", "what_changes": "its partner (a small v is a vacancy)", "about": "These values are gathered from the members' own records, and the series may have further members that aren't given here. A pair of members is compared in the methods that have both. The methods disagree on it if two put it in opposite orders, each by more than any stated margin, and it's otherwise too close to tell if one is within that margin. Signs are counted likewise. A percentage is null where the mean size is within the margin. Agreement between methods doesn't show that they're right.", "quantities": [{"quantity": "the principal hyperfine coupling of ¹⁷O, for the shell and along the axis where it's largest in HSE06, in MHz", "methods_and_checks": ["These are calculated by DFT in VASP, in HSE06, a dielectric-dependent PBE0, r²SCAN and PBEsol, all at HSE06's static structure, with no spin–orbit coupling. Even in the hybrids, a small isotropic part can be off by tens of per cent or more for that reason, as each record's tests on radicals show. Each cell has one k-point. For the same spin density a coupling goes as 1/S. Against measured couplings, HSE06's median error in size was 7% for nuclei other than transition-metal guests' own, which passed our check, and 39% for those, which missed it: d³ and d⁵ ions were too small, and the d⁷ and d⁸ ions of Co, Ni and Cu too large."], "members": [{"member": "Cu_i, S = 1/2", "note": "the PAW file's error in its metal's a is large", "HSE06": -54.5, "DD-PBE0": -48.9, "r²SCAN": -60.8, "PBEsol": -54.2}, {"member": "O_i, S = 1", "HSE06": -102.0, "DD-PBE0": -125.0, "PBEsol": -65.1}]}, {"quantity": "the principal hyperfine coupling of ²⁹Si, for the shell and along the axis where it's largest in HSE06, in MHz", "methods_and_checks": ["These are calculated by DFT in VASP, in HSE06, a dielectric-dependent PBE0, r²SCAN and PBEsol, all at HSE06's static structure, with no spin–orbit coupling. Even in the hybrids, a small isotropic part can be off by tens of per cent or more for that reason, as each record's tests on radicals show. Each cell has one k-point. For the same spin density a coupling goes as 1/S. Against measured couplings, HSE06's median error in size was 7% for nuclei other than transition-metal guests' own, which passed our check, and 39% for those, which missed it: d³ and d⁵ ions were too small, and the d⁷ and d⁸ ions of Co, Ni and Cu too large."], "members": [{"member": "Cu_i, S = 1/2", "note": "the PAW file's error in its metal's a is large", "HSE06": 4.28, "DD-PBE0": 3.61, "r²SCAN": 5.59, "PBEsol": 5.67}, {"member": "O_i, S = 1", "HSE06": -13.4, "DD-PBE0": -12.1, "r²SCAN": -14.2, "PBEsol": -17.3}], "agreement": {"margin": 1.0, "all methods": {"on_each_member's_sign": {"agree": 2, "disagree": 0}, "on_each_pair's_order": {"agree": 1, "disagree": 0}}, "DD-PBE0 against HSE06": {"on_each_member's_sign": {"agree": 2, "disagree": 0}, "on_each_pair's_order": {"agree": 1, "disagree": 0}, "mean_difference": 0.315, "mean_absolute_difference_as_percent_of_the_mean_size": 11.1, "mean_absolute_difference_in_changes_between_members_as_percent_of_their_mean_size": 11.1}, "r²SCAN against HSE06": {"on_each_member's_sign": {"agree": 2, "disagree": 0}, "on_each_pair's_order": {"agree": 1, "disagree": 0}, "mean_difference": 0.255, "mean_absolute_difference_as_percent_of_the_mean_size": 11.9, "mean_absolute_difference_in_changes_between_members_as_percent_of_their_mean_size": 11.9}, "PBEsol against HSE06": {"on_each_member's_sign": {"agree": 2, "disagree": 0}, "on_each_pair's_order": {"agree": 1, "disagree": 0}, "mean_difference": -1.26, "mean_absolute_difference_as_percent_of_the_mean_size": 29.9, "mean_absolute_difference_in_changes_between_members_as_percent_of_their_mean_size": 29.9}}}]}